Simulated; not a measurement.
{"series": "The (100) films of NiAl (CsCl type) with both faces ending in Al, with N on the upper face", "what_changes": "the thickness", "about": "These values are gathered from the members' own records, and the series may have further members that aren't given here. A pair of members is compared in the methods that have both. The methods disagree on it if two put it in opposite orders, each by more than any stated margin, and it's otherwise too close to tell if one is within that margin. Signs are counted likewise. A percentage is null where the mean size is within the margin. Agreement between methods doesn't show that they're right.", "quantities": [{"quantity": "the ballistic conductance per area along [010], in 1/(fΩ m²)", "methods_and_checks": ["Plane-wave DFT in VASP, for perfect, free-standing cuts through the crystal, relaxed in r²SCAN, and scaled to each other method's lattice. The cover has one atom in every 2 repeats of the bare film, or 6.1 per nm². It's perfectly ordered, so it changes the bands but scatters nothing. Its atoms lie 4.0 Å apart, in rows that are 4.0 Å apart and run at 45° to [010] and 0° to [011]. Sizes are nominal. The ballistic conductance counts the open channels at 300 K, and isn't a resistivity. It hasn't been checked against measurements."], "members": [{"member": "0.72 nm, of Al6Ni4N", "note": "In r²SCAN two starts ended in different states of the spins. Of the bare film. It has moments in r²SCAN, unlike the bulk in these runs. r²SCAN tends to overestimate a metal's moments, so they may be too large or spurious. Of the bare film. Only r²SCAN's values are of a state with spin, as the other methods' final runs have none, which is part of their spread. Of the bare film. Of the bare film. In r²SCAN its moments gain under 5 meV, and weren't checked on denser k-points, so the state with no spin may be as low.", "r²SCAN": 0.75, "PBEsol": 0.822, "RPBE": 0.841}, {"member": "1.29 nm, of Al10Ni8N", "r²SCAN": 0.835, "PBEsol": 0.849, "RPBE": 0.817}], "agreement": {"margin": 0.03, "all methods": {"on_each_member's_sign": {"agree": 2, "disagree": 0}, "on_each_pair's_order": {"agree": 0, "disagree": 0, "too_close_to_tell": 1}}, "PBEsol against r²SCAN": {"on_each_member's_sign": {"agree": 2, "disagree": 0}, "on_each_pair's_order": {"agree": 0, "disagree": 0, "too_close_to_tell": 1}, "mean_difference": 0.043, "mean_absolute_difference_as_percent_of_the_mean_size": 5.4, "mean_absolute_difference_in_changes_between_members_as_percent_of_their_mean_size": 68.2}, "RPBE against r²SCAN": {"on_each_member's_sign": {"agree": 2, "disagree": 0}, "on_each_pair's_order": {"agree": 0, "disagree": 0, "too_close_to_tell": 1}, "mean_difference": 0.0365, "mean_absolute_difference_as_percent_of_the_mean_size": 6.9, "mean_absolute_difference_in_changes_between_members_as_percent_of_their_mean_size": 128.2}}}, {"quantity": "the ballistic conductance per area along [011], in 1/(fΩ m²)", "methods_and_checks": ["Plane-wave DFT in VASP, for perfect, free-standing cuts through the crystal, relaxed in r²SCAN, and scaled to each other method's lattice. The cover has one atom in every 2 repeats of the bare film, or 6.1 per nm². It's perfectly ordered, so it changes the bands but scatters nothing. Its atoms lie 4.0 Å apart, in rows that are 4.0 Å apart and run at 45° to [010] and 0° to [011]. Sizes are nominal. The ballistic conductance counts the open channels at 300 K, and isn't a resistivity. It hasn't been checked against measurements."], "members": [{"member": "0.72 nm, of Al6Ni4N", "note": "In r²SCAN two starts ended in different states of the spins. Of the bare film. It has moments in r²SCAN, unlike the bulk in these runs. r²SCAN tends to overestimate a metal's moments, so they may be too large or spurious. Of the bare film. Only r²SCAN's values are of a state with spin, as the other methods' final runs have none, which is part of their spread. Of the bare film. Of the bare film. In r²SCAN its moments gain under 5 meV, and weren't checked on denser k-points, so the state with no spin may be as low.", "r²SCAN": 0.751, "PBEsol": 0.812, "RPBE": 0.833}, {"member": "1.29 nm, of Al10Ni8N", "r²SCAN": 0.862, "PBEsol": 0.876, "RPBE": 0.844}], "agreement": {"margin": 0.03, "all methods": {"on_each_member's_sign": {"agree": 2, "disagree": 0}, "on_each_pair's_order": {"agree": 0, "disagree": 0, "too_close_to_tell": 1}}, "PBEsol against r²SCAN": {"on_each_member's_sign": {"agree": 2, "disagree": 0}, "on_each_pair's_order": {"agree": 1, "disagree": 0}, "mean_difference": 0.0375, "mean_absolute_difference_as_percent_of_the_mean_size": 4.6, "mean_absolute_difference_in_changes_between_members_as_percent_of_their_mean_size": 42.3}, "RPBE against r²SCAN": {"on_each_member's_sign": {"agree": 2, "disagree": 0}, "on_each_pair's_order": {"agree": 0, "disagree": 0, "too_close_to_tell": 1}, "mean_difference": 0.032, "mean_absolute_difference_as_percent_of_the_mean_size": 6.2, "mean_absolute_difference_in_changes_between_members_as_percent_of_their_mean_size": 90.1}}}, {"quantity": "the adsorption energy over half a molecule, in eV", "methods_and_checks": ["Plane-wave DFT in VASP, for perfect, free-standing cuts through the crystal, relaxed in r²SCAN, and scaled to each other method's lattice. The cover has one atom in every 2 repeats of the bare film, or 6.1 per nm². It's perfectly ordered, so it changes the bands but scatters nothing. Its atoms lie 4.0 Å apart, in rows that are 4.0 Å apart and run at 45° to [010] and 0° to [011]. Sizes are nominal. The ballistic conductance counts the open channels at 300 K, and isn't a resistivity. It hasn't been checked against measurements."], "members": [{"member": "0.72 nm, of Al6Ni4N", "note": "In r²SCAN two starts ended in different states of the spins. Of the bare film. It has moments in r²SCAN, unlike the bulk in these runs. r²SCAN tends to overestimate a metal's moments, so they may be too large or spurious. Of the bare film. Only r²SCAN's values are of a state with spin, as the other methods' final runs have none, which is part of their spread. Of the bare film. Of the bare film. In r²SCAN its moments gain under 5 meV, and weren't checked on denser k-points, so the state with no spin may be as low.", "r²SCAN": -1.31, "PBEsol": -1.31, "RPBE": -0.69}, {"member": "1.29 nm, of Al10Ni8N", "r²SCAN": -1.24, "PBEsol": -1.24, "RPBE": -0.63}], "agreement": {"margin": 0.03, "all methods": {"on_each_member's_sign": {"agree": 2, "disagree": 0}, "on_each_pair's_order": {"agree": 1, "disagree": 0}}, "PBEsol against r²SCAN": {"on_each_member's_sign": {"agree": 2, "disagree": 0}, "on_each_pair's_order": {"agree": 1, "disagree": 0}, "mean_difference": 0.0, "mean_absolute_difference_as_percent_of_the_mean_size": 0.0, "mean_absolute_difference_in_changes_between_members_as_percent_of_their_mean_size": 0.0}, "RPBE against r²SCAN": {"on_each_member's_sign": {"agree": 2, "disagree": 0}, "on_each_pair's_order": {"agree": 1, "disagree": 0}, "mean_difference": 0.615, "mean_absolute_difference_as_percent_of_the_mean_size": 48.2, "mean_absolute_difference_in_changes_between_members_as_percent_of_their_mean_size": 14.3}}}]}